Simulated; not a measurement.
{"series": "added HCl (3/2 for each (1×1) cell), on bare (10-10) faces of the class: nitride", "what_changes": "the material, and with it the slab's cell and thickness", "about": "These values are gathered from the members' own records, and the series may have further members that aren't given here. A pair of members is compared in the methods that have both. The methods disagree on it if two put it in opposite orders, each by more than any stated margin, and it's otherwise too close to tell if one is within that margin. Signs are counted likewise. A percentage is null where the mean size is within the margin. Agreement between methods doesn't show that they're right.", "quantities": [{"quantity": "the mean energy of HCl(g) → HCl(surface, split or whole), in eV", "methods_and_checks": ["r²SCAN+rVV10, on the lowest structures that a search on learned potentials and DFT's relaxations found. A mean or a change counts from the starting surface. RPBE, rev-vdW-DF2 and HSE06 are single points on the r²SCAN+rVV10 structures and lattice, and of those only rev-vdW-DF2 has dispersion. The cell keeps the untreated lattice, so a modified layer can be strained. Energies have no zero-point, thermal or spin–orbit terms, and none is a barrier. These values haven't been checked against measurements."], "members": [{"member": "bare AlN(10-10), at 9.7 per nm²", "note": "Back bonds broken in the cell: 3. Added atoms that lie beneath a neighbour, other than H on N, O or a halogen: 2. Atoms other than H, N, O, S and halogens that lie over 1.2 Å from the starting places that they best match: 1 Al (up to 6.2 Å; 1 lifted by over 1.5 Å, and at most 4.4). Still whole: 1 of the 9 HCl.", "r²SCAN+rVV10": -2.34, "RPBE": -1.78, "rev-vdW-DF2": -2.17, "HSE06": -2.11}, {"member": "bare GaN(10-10), at 9.1 per nm²", "note": "Back bonds broken in the cell: 3. Added atoms that lie beneath a neighbour, other than H on N, O or a halogen: 1. Atoms other than H, N, O, S and halogens that lie over 1.2 Å from the starting places that they best match: 1 Ga (up to 5.3 Å; 1 lifted by over 1.5 Å, and at most 4.3). Still whole: 0 of the 9 HCl.", "r²SCAN+rVV10": -2.22, "RPBE": -1.58, "rev-vdW-DF2": -2.03, "HSE06": -1.99}], "agreement": {"margin": 0.03, "all methods": {"on_each_member's_sign": {"agree": 2, "disagree": 0}, "on_each_pair's_order": {"agree": 1, "disagree": 0}}, "RPBE against r²SCAN+rVV10": {"on_each_member's_sign": {"agree": 2, "disagree": 0}, "on_each_pair's_order": {"agree": 1, "disagree": 0}, "mean_difference": 0.6, "mean_absolute_difference_as_percent_of_the_mean_size": 26.3, "mean_absolute_difference_in_changes_between_members_as_percent_of_their_mean_size": 66.7}, "rev-vdW-DF2 against r²SCAN+rVV10": {"on_each_member's_sign": {"agree": 2, "disagree": 0}, "on_each_pair's_order": {"agree": 1, "disagree": 0}, "mean_difference": 0.18, "mean_absolute_difference_as_percent_of_the_mean_size": 7.9, "mean_absolute_difference_in_changes_between_members_as_percent_of_their_mean_size": 16.7}, "HSE06 against r²SCAN+rVV10": {"on_each_member's_sign": {"agree": 2, "disagree": 0}, "on_each_pair's_order": {"agree": 1, "disagree": 0}, "mean_difference": 0.23, "mean_absolute_difference_as_percent_of_the_mean_size": 10.1, "mean_absolute_difference_in_changes_between_members_as_percent_of_their_mean_size": 0.0}}}, {"quantity": "the rise of the vacuum level over the slab's inside, in eV", "methods_and_checks": ["r²SCAN+rVV10, on the lowest structures that a search on learned potentials and DFT's relaxations found. A mean or a change counts from the starting surface. RPBE, rev-vdW-DF2 and HSE06 are single points on the r²SCAN+rVV10 structures and lattice, and of those only rev-vdW-DF2 has dispersion. The cell keeps the untreated lattice, so a modified layer can be strained. Energies have no zero-point, thermal or spin–orbit terms, and none is a barrier. These values haven't been checked against measurements. A rebuilt layer's shift of levels depends on the structure that its search ended in, which all the methods share. In 76 such layers a second search moved it by a mean 22% (0.24 eV) in r²SCAN+rVV10, and by up to 2 eV, with a change of sign. It moved 78 plain overlayers' shifts by a mean 4%, and seven of those by 0.05 to 0.5 eV."], "members": [{"member": "bare AlN(10-10), at 9.7 per nm²", "r²SCAN+rVV10": 2.83, "RPBE": 2.82, "rev-vdW-DF2": 2.63, "HSE06": 2.97}, {"member": "bare GaN(10-10), at 9.1 per nm²", "r²SCAN+rVV10": 2.41, "RPBE": 2.45, "rev-vdW-DF2": 2.23, "HSE06": 2.63}], "agreement": {"margin": 0.03, "all methods": {"on_each_member's_sign": {"agree": 2, "disagree": 0}, "on_each_pair's_order": {"agree": 1, "disagree": 0}}, "RPBE against r²SCAN+rVV10": {"on_each_member's_sign": {"agree": 2, "disagree": 0}, "on_each_pair's_order": {"agree": 1, "disagree": 0}, "mean_difference": 0.015, "mean_absolute_difference_as_percent_of_the_mean_size": 1.0, "mean_absolute_difference_in_changes_between_members_as_percent_of_their_mean_size": 11.9}, "rev-vdW-DF2 against r²SCAN+rVV10": {"on_each_member's_sign": {"agree": 2, "disagree": 0}, "on_each_pair's_order": {"agree": 1, "disagree": 0}, "mean_difference": -0.19, "mean_absolute_difference_as_percent_of_the_mean_size": 7.3, "mean_absolute_difference_in_changes_between_members_as_percent_of_their_mean_size": 4.8}, "HSE06 against r²SCAN+rVV10": {"on_each_member's_sign": {"agree": 2, "disagree": 0}, "on_each_pair's_order": {"agree": 1, "disagree": 0}, "mean_difference": 0.18, "mean_absolute_difference_as_percent_of_the_mean_size": 6.9, "mean_absolute_difference_in_changes_between_members_as_percent_of_their_mean_size": 19.0}}}]}